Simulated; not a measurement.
{"material": "R3m GeTe(11-20) on F-43m ZnS(110)", "family": "junctions of semiconductors and insulators", "design": {"substrate": "ZnS", "film": "GeTe", "fit": 1}, "method": "One abrupt interface between two stoichiometric slabs in vacuum, at 0 K, with the film strained to the substrate. Indices are on the axes of each space group's standard setting. Each crystal was relaxed beforehand in r²SCAN+rVV10 in VASP. The learned potential PET-MAD ranked its faces and endings, and with D3 chose the arrangement, and but for magnetic metals and some other magnets set the film's thinning and inner displacements and each slab's far face, which DFT holds as they are. r²SCAN+rVV10 in our DFT code (PAW, 480 eV, dipole correction) relaxed up to 6 Å on each side of the interface, and the same atoms of each slab alone, for up to three pairs of endings. The values are those of the pair with the highest work of separation less the cost of its two cuts, which is the potential's. Band edges are those of the unstrained bulk crystals in HSE06, plus any spin–orbit shift, lined up by the atoms' potentials in each slab's middle, and followed to the interface along any field there. The spin–orbit shifts of GeTe are HSE06's own, on that build. They're how far the whole zone's edges move, against the mean potential, when the coupling is turned on. The spin–orbit shifts of ZnS are from r²SCAN in VASP.", "check_against_measurements": {"summary": "The valence offsets were compared with published measurements on 103 pairs, whatever face was measured, and the conduction offsets on 40, many of them derived from measured gaps. They were 0.91 and 0.93 eV off (root mean square). Half of the valence offsets were within 0.38 eV, but 19 missed by over 1 eV, and the worst by 3.9 eV. Sorted afterwards, those with a face that is said to be made neutral by a partly filled plane, or with a warning of a field, did no better than predicting no change, and those with a gap of over 6 eV were about 1.2 eV off. The work and the dipole are unchecked. About a fifth of the library was added after this comparison: most of its magnets, ordered alloys and semimetals, every crystal of over 24 atoms, and those with Pr, Nd or a noble gas.", "properties": {"valence offset": {"bar": "missed, with a mean error in a change of 0.92 eV, against a bar of 0.35 and 1.76 for predicting no change", "least_change_taken_as_resolved": "0.95 eV"}, "conduction offset": {"bar": "missed, with a mean error in a change of 0.70 eV, against a bar of 0.35 and 1.42 for predicting no change", "least_change_taken_as_resolved": "0.95 eV"}}}, "known_limit": "Our DFT code often warns that a k-mesh, which is shifted off Γ, lacks the crystal's symmetry. For 107 bulk crystals with that warning, the HSE06 gaps were within 0.1 eV of VASP's. Its effect on the slabs is untested.", "warnings": ["Nothing tests how far the two crystals would react in time, or whether this interface could be grown. Other faces, endings or oxygen contents can give very different values."], "caution": "Some of these results are doubtful; see the notes after them.", "substrate": {"formula": "ZnS", "space_group": "F-43m", "lattice_lengths_A": [5.37, 5.37, 5.37], "face": "(110)", "cells_in_the_ending": 1, "outer_planes_before_relaxing": "ZnS, ZnS at 1.9 Å", "on_the_relaxed_bare_face": "each element's outermost atom lies at a depth of 0.0 Å for S and 0.6 Å for Zn", "hse06_gap_eV": 3.4, "r2scan_rvv10_gap_without_spin_orbit_coupling_eV": 2.7, "spin_orbit_coupling_included": true, "bare_ionisation_energy_eV": 6.79, "bare_electron_affinity_eV": 3.39}, "film": {"formula": "GeTe", "space_group": "R3m", "lattice_lengths_A": [4.177, 4.177, 10.751], "face": "(11-20)", "cells_in_the_ending": 1, "outer_planes_before_relaxing": "GeTe, GeTe at 2.1 Å", "on_the_relaxed_bare_face": "each element's outermost atom lies at a depth of 0.0 Å for Te and 0.2 Å for Ge", "note": "The lattice lengths are the unstrained crystal's, and the bare levels the strained film's.", "hse06_gap_eV": 0.6, "r2scan_rvv10_gap_without_spin_orbit_coupling_eV": 0.55, "spin_orbit_coupling_included": true, "bare_ionisation_energy_eV": 4.67, "bare_electron_affinity_eV": 4.07}, "fit": "3 cells of GeTe(11-20) on 4 of ZnS(110), with [1-102] along [1-10], in 81.6 Å² and 146 atoms; the film is strained by +5.0% and −0.1% in the plane and −0.9% along its normal", "values": {"valence_offset_eV": 1.79, "conduction_offset_eV": -1.01, "work_of_separation_J_per_m2": 0.27, "shortest_distance_across_A": 2.65, "interface_dipole_eV": -0.32, "alignment": "straddling (type I), with the lower conduction edge in GeTe and the higher valence edge in GeTe"}, "standard_errors": {}, "definitions": {"valence_offset_eV": "The film's valence edge less the substrate's.", "conduction_offset_eV": "The film's conduction edge less the substrate's.", "work_of_separation_J_per_m2": "The energy to part the interface into two relaxed slabs, with the film still strained.", "shortest_distance_across_A": "The shortest distance between an atom of the substrate and one of the film.", "interface_dipole_eV": "How far joining raises the film's levels against the substrate's, from where a common vacuum level puts them."}, "search": ["the learned potential PET-MAD, with D3's dispersion, relaxed 32 placings, and has a work of separation of 0.30 J/m² for this one", "ZnS ends, before relaxing and in one cell of its face, in ZnS, ZnS at 1.9 Å", "GeTe ends, before relaxing and in one cell of its face, in GeTe, GeTe at 2.1 Å"], "other_endings": [], "bonding": "shortest distance across 2.65 Å (Ge–S, the film's atom first); contacts within 1.17 times their covalent radii and 0.7 Å of both atoms' shortest: Te–Zn 1.2 per nm² at 2.69 Å, Ge–Zn 1.2 per nm² at 2.82 Å", "structure": {"cell_A": [[7.595, 0.0, 0.0], [0.0, 10.741, 0.0], [0.0, 0.0, 53.76]], "symbols": "Zn S Zn S Zn S Zn S Zn S Zn S Zn S Zn S Zn S Zn S Zn S Zn S Zn S Zn S Zn S Zn S Zn S Zn S Zn S Zn S Zn S Zn S Zn S Zn S Zn S Zn S Zn S Zn S Zn S Zn S Zn S Zn S Zn S Zn S Zn S Zn S Zn S Zn S Zn S Zn S Ge Te Ge Te Ge Te Ge Te Ge Te Ge Te Ge Te Ge Te Ge Te Ge Te Ge Te Ge Te Ge Te Ge Te Ge Te Ge Te Ge Te Ge Te Ge Te Ge Te Ge Te Ge Te Ge Te Ge Te Ge Te Ge Te Ge Te Ge Te Ge Te Ge Te Ge Te Ge Te Ge Te", "substrate_atoms": 80, "positions_from_the_learned_potential_A": [[1.9, 3.07, 7.15], [3.8, 4.12, 6.59], [0.0, 10.74, 8.53], [1.9, 1.34, 8.63], [1.9, 2.7, 10.53], [0.0, 4.05, 10.48], [3.8, 5.37, 12.4], [1.9, 1.34, 12.4], [1.9, 2.69, 14.3], [3.8, 4.03, 14.3], [0.0, 0.0, 16.2], [1.9, 1.34, 16.2], [1.9, 2.69, 18.1], [0.0, 4.03, 18.1], [0.02, 10.73, 20.0], [1.9, 1.35, 20.04], [1.95, 2.69, 21.97], [7.58, 3.95, 21.84], [7.54, 0.36, 23.5], [1.94, 1.37, 23.96], [1.9, 8.44, 7.15], [3.8, 9.49, 6.59], [0.0, 5.37, 8.53], [1.9, 6.71, 8.63], [1.9, 8.07, 10.53], [0.0, 9.42, 10.48], [3.8, 10.74, 12.4], [1.9, 6.71, 12.4], [1.9, 8.06, 14.3], [3.8, 9.4, 14.3], [0.0, 5.37, 16.2], [1.9, 6.71, 16.2], [1.9, 8.06, 18.1], [0.0, 9.4, 18.1], [0.01, 5.38, 19.97], [1.89, 6.73, 19.99], [1.92, 8.03, 21.93], [0.02, 9.42, 21.94], [7.57, 5.68, 23.29], [1.92, 6.65, 23.73], [5.69, 3.07, 7.15], [7.59, 4.12, 6.59], [3.8, 10.74, 8.53], [5.7, 1.34, 8.63], [5.7, 2.7, 10.53], [3.8, 4.05, 10.48], [0.0, 5.37, 12.4], [5.7, 1.34, 12.4], [5.7, 2.69, 14.3], [0.0, 4.03, 14.3], [3.8, 0.0, 16.2], [5.7, 1.34, 16.2], [5.7, 2.69, 18.1], [3.8, 4.03, 18.1], [3.79, 10.73, 20.0], [5.7, 1.31, 19.95], [5.63, 2.67, 21.8], [3.8, 4.05, 21.9], [3.87, 0.08, 23.77], [5.63, 1.51, 23.76], [5.69, 8.44, 7.15], [7.59, 9.49, 6.59], [3.8, 5.37, 8.53], [5.7, 6.71, 8.63], [5.7, 8.07, 10.53], [3.8, 9.42, 10.48], [0.0, 10.74, 12.4], [5.7, 6.71, 12.4], [5.7, 8.06, 14.3], [0.0, 9.4, 14.3], [3.8, 5.37, 16.2], [5.7, 6.71, 16.2], [5.7, 8.06, 18.1], [3.8, 9.4, 18.1], [3.79, 5.39, 19.99], [5.7, 6.73, 20.03], [5.68, 8.08, 21.94], [3.79, 9.41, 21.94], [3.84, 5.4, 23.8], [5.71, 6.8, 23.87], [6.69, 6.38, 46.95], [3.85, 4.35, 47.17], [2.82, 6.18, 45.32], [5.12, 8.0, 45.17], [6.82, 6.19, 42.88], [3.88, 4.35, 42.97], [2.99, 6.02, 40.92], [5.17, 7.94, 40.92], [6.79, 6.02, 38.85], [3.91, 4.36, 38.85], [2.99, 6.02, 36.78], [5.17, 7.94, 36.78], [6.79, 6.02, 34.71], [3.91, 4.36, 34.71], [2.99, 6.02, 32.64], [5.17, 7.94, 32.64], [6.84, 6.1, 30.6], [3.88, 4.39, 30.54], [2.7, 6.16, 28.07], [4.95, 8.01, 28.17], [6.65, 6.41, 26.57], [3.87, 4.27, 26.23], [1.63, 2.8, 46.95], [6.38, 0.77, 47.17], [5.35, 2.6, 45.32], [0.05, 4.42, 45.17], [1.76, 2.61, 42.88], [6.41, 0.77, 42.97], [5.52, 2.44, 40.92], [0.11, 4.36, 40.92], [1.72, 2.44, 38.85], [6.44, 0.78, 38.85], [5.52, 2.44, 36.78], [0.11, 4.36, 36.78], [1.72, 2.44, 34.71], [6.44, 0.78, 34.71], [5.52, 2.44, 32.64], [0.11, 4.36, 32.64], [1.71, 2.74, 30.64], [6.41, 0.8, 30.64], [5.53, 2.51, 28.48], [0.11, 4.39, 28.49], [1.64, 2.66, 26.25], [6.63, 0.62, 26.74], [4.16, 9.96, 46.95], [1.31, 7.94, 47.17], [0.29, 9.76, 45.32], [2.58, 0.84, 45.17], [4.29, 9.77, 42.88], [1.35, 7.93, 42.97], [0.46, 9.6, 40.92], [2.64, 0.78, 40.92], [4.25, 9.6, 38.85], [1.38, 7.94, 38.85], [0.46, 9.6, 36.78], [2.64, 0.78, 36.78], [4.25, 9.6, 34.71], [1.38, 7.94, 34.71], [0.46, 9.6, 32.64], [2.64, 0.78, 32.64], [4.22, 9.79, 30.72], [1.44, 7.81, 30.69], [0.48, 9.74, 28.5], [2.71, 0.79, 28.13], [4.31, 10.04, 26.39], [1.2, 8.1, 26.49]], "relaxed_positions_A": [[1.9, 3.07, 7.15], [3.8, 4.12, 6.59], [0.0, 10.74, 8.53], [1.9, 1.34, 8.63], [1.9, 2.7, 10.53], [0.0, 4.05, 10.48], [3.8, 5.37, 12.4], [1.9, 1.34, 12.4], [1.9, 2.69, 14.3], [3.8, 4.03, 14.3], [0.0, 0.0, 16.2], [1.9, 1.34, 16.2], [1.9, 2.69, 18.1], [0.0, 4.03, 18.1], [0.02, 10.72, 20.01], [1.9, 1.35, 20.04], [1.95, 2.69, 21.96], [7.58, 3.95, 21.83], [7.53, 0.34, 23.55], [1.94, 1.38, 23.95], [1.9, 8.44, 7.15], [3.8, 9.49, 6.59], [0.0, 5.37, 8.53], [1.9, 6.71, 8.63], [1.9, 8.07, 10.53], [0.0, 9.42, 10.48], [3.8, 10.74, 12.4], [1.9, 6.71, 12.4], [1.9, 8.06, 14.3], [3.8, 9.4, 14.3], [0.0, 5.37, 16.2], [1.9, 6.71, 16.2], [1.9, 8.06, 18.1], [0.0, 9.4, 18.1], [0.01, 5.38, 19.97], [1.89, 6.74, 19.99], [1.92, 8.04, 21.94], [0.01, 9.42, 21.96], [7.57, 5.68, 23.3], [1.93, 6.65, 23.74], [5.69, 3.07, 7.15], [7.59, 4.12, 6.59], [3.8, 10.74, 8.53], [5.7, 1.34, 8.63], [5.7, 2.7, 10.53], [3.8, 4.05, 10.48], [0.0, 5.37, 12.4], [5.7, 1.34, 12.4], [5.7, 2.69, 14.3], [0.0, 4.03, 14.3], [3.8, 0.0, 16.2], [5.7, 1.34, 16.2], [5.7, 2.69, 18.1], [3.8, 4.03, 18.1], [3.79, 10.73, 20.01], [5.7, 1.3, 19.95], [5.63, 2.67, 21.8], [3.8, 4.05, 21.88], [3.88, 0.11, 23.74], [5.64, 1.54, 23.76], [5.69, 8.44, 7.15], [7.59, 9.49, 6.59], [3.8, 5.37, 8.53], [5.7, 6.71, 8.63], [5.7, 8.07, 10.53], [3.8, 9.42, 10.48], [0.0, 10.74, 12.4], [5.7, 6.71, 12.4], [5.7, 8.06, 14.3], [0.0, 9.4, 14.3], [3.8, 5.37, 16.2], [5.7, 6.71, 16.2], [5.7, 8.06, 18.1], [3.8, 9.4, 18.1], [3.79, 5.4, 19.99], [5.7, 6.73, 20.02], [5.69, 8.08, 21.95], [3.79, 9.41, 21.94], [3.84, 5.4, 23.79], [5.7, 6.79, 23.87], [6.67, 6.34, 46.93], [3.82, 4.32, 47.15], [2.8, 6.14, 45.3], [5.09, 7.96, 45.14], [6.8, 6.15, 42.86], [3.86, 4.31, 42.94], [2.97, 5.98, 40.89], [5.15, 7.9, 40.89], [6.77, 5.98, 38.82], [3.89, 4.32, 38.82], [2.97, 5.98, 36.75], [5.15, 7.9, 36.75], [6.77, 5.98, 34.68], [3.89, 4.32, 34.68], [2.97, 5.98, 32.61], [5.15, 7.9, 32.61], [6.84, 6.08, 30.6], [3.87, 4.35, 30.52], [2.71, 6.18, 28.08], [4.95, 8.04, 28.21], [6.64, 6.43, 26.61], [3.87, 4.28, 26.23], [1.6, 2.76, 46.93], [6.36, 0.73, 47.15], [5.33, 2.56, 45.3], [0.03, 4.38, 45.14], [1.74, 2.57, 42.86], [6.39, 0.73, 42.94], [5.5, 2.4, 40.89], [0.09, 4.32, 40.89], [1.7, 2.4, 38.82], [6.42, 0.74, 38.82], [5.5, 2.4, 36.75], [0.09, 4.32, 36.75], [1.7, 2.4, 34.68], [6.42, 0.74, 34.68], [5.5, 2.4, 32.61], [0.09, 4.32, 32.61], [1.74, 2.69, 30.63], [6.39, 0.75, 30.62], [5.53, 2.52, 28.48], [0.1, 4.39, 28.48], [1.64, 2.7, 26.23], [6.65, 0.62, 26.74], [4.14, 9.92, 46.93], [1.29, 7.9, 47.15], [0.27, 9.72, 45.3], [2.56, 0.8, 45.14], [4.27, 9.73, 42.86], [1.33, 7.89, 42.94], [0.44, 9.56, 40.89], [2.62, 0.74, 40.89], [4.23, 9.56, 38.82], [1.36, 7.9, 38.82], [0.44, 9.56, 36.75], [2.62, 0.74, 36.75], [4.23, 9.56, 34.68], [1.36, 7.9, 34.68], [0.44, 9.56, 32.61], [2.62, 0.74, 32.61], [4.23, 9.75, 30.7], [1.4, 7.78, 30.67], [0.49, 9.77, 28.53], [2.7, 0.83, 28.1], [4.35, 10.05, 26.41], [1.19, 8.09, 26.53]], "largest_force_eV_per_A": 0.045}, "notes_on_the_results": {"warnings": ["The comparison with measurements had no search of the whole zone, and took every spin–orbit shift from r²SCAN, so it doesn't test how the edges of GeTe are found here."]}, "run_times": ["structure search with the learned potential PET-MAD and D3 (146 atoms): 245 s on 16 vCPUs (AMD EPYC).", "r²SCAN+rVV10 potentials and edges of a bulk crystal in our DFT code, 2 runs (2 atoms): 4 to 11 s each on 16 vCPUs (AMD EPYC).", "HSE06 band edges of a bulk crystal in our DFT code, 2 runs (2 atoms): 9 to 11 s each on 16 vCPUs (AMD EPYC, Intel Xeon).", "r²SCAN+rVV10 relaxation of a slab in our DFT code, 3 runs (66 to 146 atoms): 26 to 158 s each on 16 vCPUs (AMD EPYC).", "r²SCAN+rVV10 single point of a slab in our DFT code, 3 runs (66 to 146 atoms): 37 to 211 s each on 16 vCPUs (AMD EPYC).", "HSE06 band edges of ZnS, at listed points and over the zone, in our DFT code (2 atoms): 8 s on 16 vCPUs (AMD EPYC).", "HSE06 band edges of GeTe, at listed points and over the zone, in our DFT code (2 atoms): 11 s on 16 vCPUs (AMD EPYC).", "HSE06 band edges of GeTe over the zone, without and with spin–orbit coupling, each started from r²SCAN, in our DFT code (2 atoms): 110 s on 16 vCPUs (Intel Xeon)."]}